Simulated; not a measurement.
{"formula": "Fr6RaCl8", "space_group": "Fm-3m", "property": "Bader charges", "method": {"name": "r²SCAN+rVV10, with Bader's analysis of the density", "program": "our DFT code", "known_error": "In our tests on over 100 crystals, our DFT code's and VASP's mean charges of an element differed by 0.01 e in the median, and by about 0.3 e at most, in perchlorates, where our DFT code's match a calculation with all the electrons."}, "notes": ["A Bader charge is not an oxidation state: in a salt it's usually smaller, and in an alloy it also counts how the atoms share the space.", "Our own script averages the atoms' charges, and gives any maximum of the density on a bond between two like atoms of a non-metal or metalloid to those atoms.", "The values leave out spin–orbit coupling.", "The remaining notes are on the crystal's structure and ground state.", "Nearly all the compounds of Fr and Ra from which the hull is built are copies of like elements' compounds, so a missing competing phase is likelier than usual.", "The gap of a halide in r²SCAN+rVV10 is typically 25 to 35% too narrow, by our tests.", "With spin–orbit coupling a gap in r²SCAN+rVV10 is usually too narrow, so it needn't be nearer the real one than the gap without."], "structure": {"cell": {"a": 14.131}, "sites": [["Fr", "24d", 0, 0.25, 0.25], ["Ra", "4a", 0, 0, 0], ["Cl", "8c", 0.25, 0.25, 0.25], ["Cl", "24e", 0.2218, 0, 0]], "relaxed_in": "r²SCAN+rVV10", "starting_structure": "a guess, made by putting other elements into another crystal's structure, with its cell estimated from like compounds, by learned potentials and a fit to DFT's volumes"}, "values": {"mean_charges_e": {"Fr": 0.87, "Ra": 1.62, "Cl": -0.86}, "mean_basin_volumes_Å3": {"Fr": 44.8, "Ra": 32.0, "Cl": 39.2}}, "ground_state": {"method": "r²SCAN+rVV10", "program": "our DFT code", "energy_above_hull_meV_per_atom": 77, "magnetic_order": "none"}, "notes_on_the_results": {"notes": ["The basins leave out 13% of the cell, where the density is under 0.001 electrons per bohr³."]}, "run_times": {"this_property": ["Our DFT code, r²SCAN+rVV10 single point with Bader charges (15 atoms, 4×4×4 k-mesh): 87 s on 4 vCPUs (Intel Xeon)."]}}